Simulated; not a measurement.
{"series": "Wet etching of Ge(OH)₃–OSiH₃ by HF", "what_changes": "the number of explicit waters", "about": "These values are gathered from the members' own records, and the series may have further members that aren't given here. A pair of members is compared in the methods that have both. The methods disagree on it if two put it in opposite orders, each by more than any stated margin, and it's otherwise too close to tell if one is within that margin. Signs are counted likewise. A percentage is null where the mean size is within the margin. Agreement between methods doesn't show that they're right.", "quantities": [{"quantity": "the free-energy barrier at 25 °C, in kJ/mol, as the largest rise from the separate reactants, their complex or an intermediate", "methods_and_checks": ["Each cluster is a free molecule, whose name gives the bond that breaks after a dash, or as atoms 1 and 2 of its SMILES, and one step's rate isn't a film's etch rate. The functionals' values are def2-TZVPD single points by PySCF 2.15.1, in SMD water unless another continuum is named, on B3LYP-D4's structures, which a learned potential proposed, and with B3LYP-D4's vibrations. Any CCSD(T) is Psi4 1.11's DLPNO, with MP2's correction to the basis limit and ωB97M-V's solvation. The separate reactants are the cluster alone, and the etchant with its waters, each at 1 mol/L but for water, which is pure. Every method's barrier is along the path whose top is the lowest found by ωB97M-V, though it may start from a minimum beside that path, and every method's highest free energy is on that same path, which needn't be the lowest by the other methods. These calculations missed their check against measurements. ωB97M-V's barriers are 13 kJ/mol (17%) off on average for molecules in water, and order 49 of 53 clearly different pairs rightly, but its differences are about as far off as the measured ones are large. Against films' etch rates it's 27 kJ/mol (30%) off for Si, Ge and their compounds, and 44 (54%) too low for metals' oxides. It orders only 24 of 35 clear pairs of films rightly, and wrongly makes nitride faster than silica in dilute HF, and Ge slower than Si in H₂O₂."], "members": [{"member": "no further water molecules", "note": "Associative.", "ωB97M-V": 82.1, "PBE0-D3(BJ)": 73.4, "r²SCAN-D4": 71.9, "LC-ωPBE-D3(BJ)": 78.2, "CCSD(T)": 89.0, "ωB97M-V in C-PCM": 79.4}, {"member": "1 further water molecule", "note": "Associative. Its record lists a doubt.", "ωB97M-V": 45.0, "PBE0-D3(BJ)": 48.4, "r²SCAN-D4": 35.2, "LC-ωPBE-D3(BJ)": 51.4, "CCSD(T)": 60.1, "ωB97M-V in C-PCM": 44.8}, {"member": "2 further water molecules", "note": "Associative.", "ωB97M-V": 36.0, "PBE0-D3(BJ)": 36.6, "r²SCAN-D4": 24.8, "LC-ωPBE-D3(BJ)": 41.1, "ωB97M-V in C-PCM": 37.3}, {"member": "3 further water molecules", "note": "Associative.", "ωB97M-V": 34.7, "PBE0-D3(BJ)": 34.8, "r²SCAN-D4": 25.5, "LC-ωPBE-D3(BJ)": 38.1, "CCSD(T)": 47.9, "ωB97M-V in C-PCM": 38.4}, {"member": "4 further water molecules", "note": "Associative.", "ωB97M-V": 38.9, "PBE0-D3(BJ)": 39.1, "r²SCAN-D4": 30.4, "LC-ωPBE-D3(BJ)": 44.4, "ωB97M-V in C-PCM": 38.0}, {"member": "6 further water molecules", "note": "Associative.", "ωB97M-V": 36.8, "PBE0-D3(BJ)": 39.9, "r²SCAN-D4": 29.7, "LC-ωPBE-D3(BJ)": 41.4, "ωB97M-V in C-PCM": 40.6}], "agreement": {"margin": 4.0, "all methods": {"on_each_member's_sign": {"agree": 6, "disagree": 0}, "on_each_pair's_order": {"agree": 9, "disagree": 0, "too_close_to_tell": 6}}, "PBE0-D3(BJ) against ωB97M-V": {"on_each_member's_sign": {"agree": 6, "disagree": 0}, "on_each_pair's_order": {"agree": 10, "disagree": 0, "too_close_to_tell": 5}, "mean_difference": -0.217, "mean_absolute_difference_as_percent_of_the_mean_size": 5.9, "mean_absolute_difference_in_changes_between_members_as_percent_of_their_mean_size": 26.3}, "r²SCAN-D4 against ωB97M-V": {"on_each_member's_sign": {"agree": 6, "disagree": 0}, "on_each_pair's_order": {"agree": 10, "disagree": 0, "too_close_to_tell": 5}, "mean_difference": -9.33, "mean_absolute_difference_as_percent_of_the_mean_size": 20.5, "mean_absolute_difference_in_changes_between_members_as_percent_of_their_mean_size": 9.8}, "LC-ωPBE-D3(BJ) against ωB97M-V": {"on_each_member's_sign": {"agree": 6, "disagree": 0}, "on_each_pair's_order": {"agree": 10, "disagree": 0, "too_close_to_tell": 5}, "mean_difference": 3.52, "mean_absolute_difference_as_percent_of_the_mean_size": 10.6, "mean_absolute_difference_in_changes_between_members_as_percent_of_their_mean_size": 21.9}, "ωB97M-V in C-PCM against ωB97M-V": {"on_each_member's_sign": {"agree": 6, "disagree": 0}, "on_each_pair's_order": {"agree": 9, "disagree": 0, "too_close_to_tell": 6}, "mean_difference": 0.833, "mean_absolute_difference_as_percent_of_the_mean_size": 4.6, "mean_absolute_difference_in_changes_between_members_as_percent_of_their_mean_size": 18.0}, "CCSD(T) against ωB97M-V": {"on_each_member's_sign": {"agree": 3, "disagree": 0}, "on_each_pair's_order": {"agree": 3, "disagree": 0}, "mean_difference": 11.7, "mean_absolute_difference_as_percent_of_the_mean_size": 21.8, "mean_absolute_difference_in_changes_between_members_as_percent_of_their_mean_size": 17.3}}}, {"quantity": "the path's highest free energy above the separate reactants at 25 °C, in kJ/mol", "methods_and_checks": ["Each cluster is a free molecule, whose name gives the bond that breaks after a dash, or as atoms 1 and 2 of its SMILES, and one step's rate isn't a film's etch rate. The functionals' values are def2-TZVPD single points by PySCF 2.15.1, in SMD water unless another continuum is named, on B3LYP-D4's structures, which a learned potential proposed, and with B3LYP-D4's vibrations. Any CCSD(T) is Psi4 1.11's DLPNO, with MP2's correction to the basis limit and ωB97M-V's solvation. The separate reactants are the cluster alone, and the etchant with its waters, each at 1 mol/L but for water, which is pure. Every method's barrier is along the path whose top is the lowest found by ωB97M-V, though it may start from a minimum beside that path, and every method's highest free energy is on that same path, which needn't be the lowest by the other methods. These calculations missed their check against measurements. ωB97M-V's barriers are 13 kJ/mol (17%) off on average for molecules in water, and order 49 of 53 clearly different pairs rightly, but its differences are about as far off as the measured ones are large. Against films' etch rates it's 27 kJ/mol (30%) off for Si, Ge and their compounds, and 44 (54%) too low for metals' oxides. It orders only 24 of 35 clear pairs of films rightly, and wrongly makes nitride faster than silica in dilute HF, and Ge slower than Si in H₂O₂."], "members": [{"member": "no further water molecules", "ωB97M-V": 70.1, "PBE0-D3(BJ)": 68.9, "r²SCAN-D4": 58.5, "LC-ωPBE-D3(BJ)": 72.0, "CCSD(T)": 89.0, "ωB97M-V in C-PCM": 70.7}, {"member": "1 further water molecule", "ωB97M-V": 45.0, "PBE0-D3(BJ)": 48.4, "r²SCAN-D4": 35.2, "LC-ωPBE-D3(BJ)": 51.4, "CCSD(T)": 60.1, "ωB97M-V in C-PCM": 44.8}, {"member": "2 further water molecules", "ωB97M-V": 36.0, "PBE0-D3(BJ)": 36.6, "r²SCAN-D4": 24.8, "LC-ωPBE-D3(BJ)": 41.1, "ωB97M-V in C-PCM": 37.3}, {"member": "3 further water molecules", "ωB97M-V": 34.7, "PBE0-D3(BJ)": 34.8, "r²SCAN-D4": 25.2, "LC-ωPBE-D3(BJ)": 38.1, "CCSD(T)": 47.9, "ωB97M-V in C-PCM": 38.4}, {"member": "4 further water molecules", "ωB97M-V": 38.9, "PBE0-D3(BJ)": 39.1, "r²SCAN-D4": 29.1, "LC-ωPBE-D3(BJ)": 44.4, "ωB97M-V in C-PCM": 38.0}, {"member": "6 further water molecules", "ωB97M-V": 36.8, "PBE0-D3(BJ)": 39.9, "r²SCAN-D4": 29.2, "LC-ωPBE-D3(BJ)": 41.4, "ωB97M-V in C-PCM": 40.6}], "agreement": {"margin": 4.0, "all methods": {"on_each_member's_sign": {"agree": 6, "disagree": 0}, "on_each_pair's_order": {"agree": 9, "disagree": 0, "too_close_to_tell": 6}}, "PBE0-D3(BJ) against ωB97M-V": {"on_each_member's_sign": {"agree": 6, "disagree": 0}, "on_each_pair's_order": {"agree": 10, "disagree": 0, "too_close_to_tell": 5}, "mean_difference": 1.03, "mean_absolute_difference_as_percent_of_the_mean_size": 3.3, "mean_absolute_difference_in_changes_between_members_as_percent_of_their_mean_size": 15.7}, "r²SCAN-D4 against ωB97M-V": {"on_each_member's_sign": {"agree": 6, "disagree": 0}, "on_each_pair's_order": {"agree": 9, "disagree": 0, "too_close_to_tell": 6}, "mean_difference": -9.92, "mean_absolute_difference_as_percent_of_the_mean_size": 22.8, "mean_absolute_difference_in_changes_between_members_as_percent_of_their_mean_size": 12.2}, "LC-ωPBE-D3(BJ) against ωB97M-V": {"on_each_member's_sign": {"agree": 6, "disagree": 0}, "on_each_pair's_order": {"agree": 10, "disagree": 0, "too_close_to_tell": 5}, "mean_difference": 4.48, "mean_absolute_difference_as_percent_of_the_mean_size": 10.3, "mean_absolute_difference_in_changes_between_members_as_percent_of_their_mean_size": 14.2}, "ωB97M-V in C-PCM against ωB97M-V": {"on_each_member's_sign": {"agree": 6, "disagree": 0}, "on_each_pair's_order": {"agree": 9, "disagree": 0, "too_close_to_tell": 6}, "mean_difference": 1.38, "mean_absolute_difference_as_percent_of_the_mean_size": 4.0, "mean_absolute_difference_in_changes_between_members_as_percent_of_their_mean_size": 17.4}, "CCSD(T) against ωB97M-V": {"on_each_member's_sign": {"agree": 3, "disagree": 0}, "on_each_pair's_order": {"agree": 3, "disagree": 0}, "mean_difference": 15.7, "mean_absolute_difference_as_percent_of_the_mean_size": 31.5, "mean_absolute_difference_in_changes_between_members_as_percent_of_their_mean_size": 16.1}}}]}